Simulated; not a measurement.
{"property": "nucleation of a metal on a surface: a small cluster, flat against heaped", "metal": "Ti", "atoms": 5, "substrate": "bare β-Mo₂N(001)", "series": ["Ti clusters on bare β-Mo₂N(001), by the number of atoms", "Clusters of 5 atoms on bare β-Mo₂N(001), by the metal", "Clusters of 5 Ti atoms, by the substrate"], "slab": "The slab was cut from the bulk crystal, with 4 atomic layers. The lowest 2 are held at the bulk's places. Its cell has 96 atoms. In r²SCAN+rVV10 this slab is slightly lower with weak magnetic moments, which may be an artefact of the functional.", "method": "Plane-wave PAW DFT, with a dipole correction, a 3×3 k-mesh and 0.15 eV of Gaussian smearing, from which the energies are extrapolated to none. PBEsol (cutoff 510 eV) chose the structures. r²SCAN+rVV10 (510 eV) and RPBE (510 eV) relaxed those again wherever they give a value, with no wider search. All are on r²SCAN+rVV10's lattice. In the DFT code each final energy had a search for lower electronic states with collinear spins, which doesn't try every magnetic order. There is no spin–orbit, zero-point or thermal term, and no vibrations were calculated. The free atom is in each method's lowest state, which needn't be the real atom's.", "search": "The learned potentials PET-MAD-S v1.6.0 and PET-OMat-S v1.0.0 (with D3) and a third one relaxed 470 random, grown and altered starts, and any that split or came within 4.3 Å of its periodic image was dropped. PBEsol at 450 eV on a 2×2 k-mesh shifted off Γ began to relax 22 of their low structures, and went on with 8, of which 4 had the full settings. A potential also chose some of the relaxations' steps, but every structure here ends on DFT's own forces (at most 0.06 eV/Å, or 0.08 in the other relaxed methods). In r²SCAN+rVV10 and RPBE the lone adatom is a lower one, at another site or spin than the one that is printed, from a separate search for its diffusion in the same cell. The clusters had no such search, so that is left out of the agreement on the binding's sign.", "definitions": "A cluster is heaped if an atom sits on top of others, or stands over 1.2 Å above one and clearly further from the slab, so an upright one counts. Any other is called flat, and can be tilted, puckered or even three-dimensional. Either may be a saddle. One under which a bond of the slab has parted counts apart, as reacted. Reactions, alloying and defects weren't searched for. But for their difference, the energies are of the lower of flat and heaped, and a positive binding is a gain.", "known_errors": "This method missed our own marks against measurements. In r²SCAN+rVV10, dimers' binding on metals had a median error of 47% (0.09 eV; always guessing the measured median gives 34%), too strong in 6 of 14, with the right sign in 10 of 11 changes over 0.1 eV. Lone atoms' binding, nearly all on metals, had a median error of 26% (0.53 eV; always guessing the measured median gives 15%), too strong in 21 of 26, with the right sign in 48 of 62 changes over 0.1 eV. Whether the flat cluster of six is the lower gave the observed wetting in 50 of 59 pairs, and wrongly said 'wets' in 9 and 'does not wet' in 0, while guessing that metals alone are wetted gets 50. No nitride, silica or passivated face was among these. A search of twice the effort from another seed, on 25 random pairs of this sort, ended over 0.1 eV lower for 8 of 129 structures and as much higher for 1 (by at most 1.2 eV, or 11% of that one's binding against free atoms). It found 6 forms that the first hadn't, and missed 3. With a denser mesh (and a metal one layer thicker) or a wider sheet, the binding per atom of 12 clusters of four against free atoms moved by at most 0.09 eV (2%). Heaped less flat moved by at most 0.11 eV (10% of its mean size), but for one case whose new search missed the lowest heap, by 2.0 eV.", "doubts": ["Some of these results are doubtful; see the notes after them."], "energies_eV": {"heaped less flat, for the whole cluster (positive if flat is lower)": {"PBEsol": 0.68, "r²SCAN+rVV10": 0.68, "RPBE": 0.52}, "binding per atom, against lone adatoms": {"PBEsol": 0.53, "r²SCAN+rVV10": 0.53, "RPBE": 0.59}, "binding of the last atom, against a lone adatom": {"PBEsol": 0.4, "r²SCAN+rVV10": 0.45, "RPBE": 0.49}, "energy per atom over the bulk metal": {"PBEsol": 0.15, "r²SCAN+rVV10": 0.11, "RPBE": 0.34}, "binding per atom, against free atoms": {"PBEsol": 5.67, "r²SCAN+rVV10": 4.76, "RPBE": 4.47}, "binding against two clusters, of 3 and 2 atoms": {"PBEsol": 1.18, "r²SCAN+rVV10": 1.09, "RPBE": 1.21}}, "agreement_on_the_sign": {"heaped less flat, for the whole cluster (positive if flat is lower)": "all 3 methods agree"}, "reacted_over_the_lowest_intact_in_PBEsol_eV": -1.65, "structures_in_PBEsol": {"surface_cell_ang": [[12.01, 0.0], [0.0, 12.01]], "flat": {"shape": "planar", "raised_atoms": 0, "distances_between_neighbours_ang": [2.73, 2.74, 2.74, 2.78, 2.84, 2.88], "each_atom's_nearest_in_the_slab_ang": ["Mo 2.55, Mo 2.65, Mo 2.68, Mo 2.90", "Mo 2.59, Mo 2.64, Mo 2.69, Mo 2.89", "N 2.00", "N 1.99", "N 1.90"], "heights_over_the_clean_slab's_highest_atom_but_H_ang": [1.36, 1.36, 1.68, 1.67, 1.58], "largest_move_of_a_slab_atom_but_H_ang": 0.28, "bader_charge_e": 3.23, "atoms'_Hirshfeld_moments_muB": [0.0, 0.0, 0.0, 0.0, 0.0], "moment_of_the_cell_muB": 0.0, "work_function_eV": 3.41, "binding_within_the_cluster_lifted_off_and_frozen_eV": 10.4, "binding_of_that_frozen_cluster_to_the_slab_eV": 17.96, "distance_to_its_periodic_image_ang": 6.5, "atoms_from_its_middle_ang": ["Ti -2.52 -1.87 -0.17", "Ti 0.76 1.41 -0.17", "Ti 0.13 -1.23 0.15", "Ti -1.92 0.78 0.14", "Ti 3.55 0.91 0.05"], "nearest_slab_atoms_ang": ["N 3.73 1.36 -1.79", "N -2.43 1.37 -1.70", "N 0.72 -1.85 -1.66", "Mo -0.87 -0.22 -1.90", "Mo -3.87 -3.24 -1.85", "Mo 2.14 -0.27 -1.74", "Mo 2.20 2.78 -1.83", "Mo -0.77 2.83 -1.77", "Mo -0.92 -3.26 -1.76", "Mo -3.93 -0.27 -1.78", "Mo 5.14 -0.23 -1.85", "Mo 5.31 2.85 -1.81", "N -5.42 -1.76 -1.53", "N -2.36 -4.80 -1.52", "N 0.67 4.37 -1.52"]}, "heaped": {"shape": "three-dimensional", "raised_atoms": 1, "distances_between_neighbours_ang": [2.46, 2.47, 2.47, 2.47, 3.11, 3.11, 3.11, 3.11], "each_atom's_nearest_in_the_slab_ang": ["N 1.92", "Mo 2.66, Mo 2.69, Mo 2.69, Mo 2.70", "Mo 2.66, Mo 2.69, Mo 2.69, Mo 2.70", "Mo 2.80", "N 1.92"], "heights_over_the_clean_slab's_highest_atom_but_H_ang": [1.6, 1.39, 1.39, 2.61, 1.6], "largest_move_of_a_slab_atom_but_H_ang": 0.32, "bader_charge_e": 2.57, "atoms'_Hirshfeld_moments_muB": [0.0, 0.0, 0.0, 0.0, 0.0], "moment_of_the_cell_muB": 0.0, "work_function_eV": 3.58, "binding_within_the_cluster_lifted_off_and_frozen_eV": 12.59, "binding_of_that_frozen_cluster_to_the_slab_eV": 15.09, "distance_to_its_periodic_image_ang": 8.9, "atoms_from_its_middle_ang": ["Ti 1.59 -1.59 -0.12", "Ti 1.52 1.52 -0.33", "Ti -1.52 -1.52 -0.33", "Ti 0.00 0.00 0.89", "Ti -1.59 1.59 -0.12"], "nearest_slab_atoms_ang": ["N 1.53 -1.53 -2.04", "N -1.53 1.53 -2.04", "Mo 0.00 0.00 -1.91", "Mo -0.06 -3.09 -1.95", "Mo -3.09 -0.06 -1.95", "Mo 3.09 0.06 -1.95", "Mo 0.06 3.09 -1.95", "Mo -3.00 -3.00 -2.02", "Mo 3.00 3.00 -2.03", "Mo -3.03 3.03 -2.06", "Mo 3.03 -3.03 -2.06", "N -1.54 -4.59 -1.71", "N -4.59 -1.54 -1.71", "N 4.59 1.54 -1.71", "N 1.54 4.59 -1.71"]}, "reacted": {"shape": "planar", "distances_between_neighbours_ang": [2.68, 2.73, 2.87, 2.92, 3.02, 3.46], "each_atom's_nearest_in_the_slab_ang": ["N 1.94", "N 1.97", "Mo 2.53, Mo 2.61, Mo 2.62, Mo 2.83", "N 1.97", "N 1.95"], "heights_over_the_clean_slab's_highest_atom_but_H_ang": [1.35, 1.42, 1.23, 1.19, 1.62], "slab_bonds_parted": {"Mo–N": 4}, "largest_move_of_a_slab_atom_but_H_ang": 2.53, "bader_charge_e": 4.21, "atoms'_Hirshfeld_moments_muB": [0.0, 0.0, 0.0, 0.0, 0.0], "moment_of_the_cell_muB": 0.0, "work_function_eV": 3.55, "distance_to_its_periodic_image_ang": 6.1, "atoms_from_its_middle_ang": ["Ti 3.31 -0.95 -0.01", "Ti 0.75 1.82 0.06", "Ti -2.57 -1.18 -0.14", "Ti 0.45 -1.08 -0.17", "Ti -1.94 1.39 0.26"], "nearest_slab_atoms_ang": ["N 1.82 0.21 0.44", "N -2.56 2.10 -1.45", "Mo -0.92 0.43 -1.77", "Mo 2.20 0.59 -1.64", "Mo -3.99 -2.58 -1.69", "Mo -3.99 0.43 -1.61", "Mo -1.07 -2.74 -1.63", "Mo 2.08 -2.56 -1.70", "Mo 2.06 3.48 -1.68", "Mo 5.08 0.44 -1.67", "Mo -0.86 3.48 -1.59", "Mo 5.04 -2.54 -1.64", "N -5.47 -1.08 -1.41", "Mo 0.61 -1.07 -3.40", "N -2.51 -4.21 -1.34", "Mo -2.50 -1.11 -3.43", "N 3.67 2.07 -1.46"]}}, "lone_adatom": {"binding_against_the_free_atom_eV": {"PBEsol": 5.14, "r²SCAN+rVV10": 4.23, "RPBE": 3.89}, "in_PBEsol": {"each_atom's_nearest_in_the_slab_ang": ["Mo 2.55, Mo 2.55, Mo 2.56, Mo 2.56"], "heights_over_the_clean_slab's_highest_atom_but_H_ang": [1.13], "largest_move_of_a_slab_atom_but_H_ang": 0.09, "bader_charge_e": 0.67, "atoms'_Hirshfeld_moments_muB": [0.0], "moment_of_the_cell_muB": 0.0, "work_function_eV": 3.75}}, "free_atom's_unpaired_electrons": {"PBEsol": 4.0, "r²SCAN+rVV10": 4.0, "RPBE": 3.7}, "bulk_metal_cohesive_energy_eV": {"PBEsol": 5.82, "r²SCAN+rVV10": 4.88, "RPBE": 4.81}, "clean_slab_in_PBEsol": {"work_function_eV": 3.91}, "other_runs": "Those of the lone adatom, the clean slab and the other references are in this pair's record of two atoms, and each smaller cluster's in its own.", "notes_on_the_results": {"doubts": ["With 2, 4 and 5 Ti a reacted structure lies lower in PBEsol, so the intact ones that the energies use are only metastable.", "The clean slab is magnetic in r²SCAN+rVV10, which may be an artefact, and the energies there include whatever of that magnetism the metal quenches."]}, "run_times": ["relaxations with a learned potential, and not DFT, 5 runs (101 atoms): 1 to 25 s each on one shared H100.", "search for a cluster's structures on the learned potential PET-MAD-S v1.6.0 (101 atoms): 531 s on 8 vCPUs (Intel Xeon).", "search for a cluster's structures on the learned potential PET-OMat-S v1.0.0 (101 atoms): 575 s on 8 vCPUs (AMD EPYC).", "PBEsol points of a first look at a cluster, in the DFT code, 11 runs (101 atoms): 104 to 414 s each on 16 vCPUs (AMD EPYC, AMD EPYC 9755, Intel Xeon, Intel Xeon 6975P-C).", "PBEsol points of a first look at a cluster (first steps chosen on PET-MAD-S v1.6.0, corrected to them), in the DFT code, 6 runs (101 atoms): 130 to 531 s each on 16 vCPUs (AMD EPYC, AMD EPYC 9755, Intel Xeon).", "PBEsol points of a first look at a cluster (first steps chosen on PET-OMat-S v1.0.0, corrected to them), in the DFT code, 5 runs (101 atoms): 175 to 501 s each on 16 vCPUs (AMD EPYC, Intel Xeon, Intel Xeon 6975P-C).", "PBEsol points that relax a cluster (first steps chosen on PET-OMat-S v1.0.0, corrected to them), in the DFT code, 3 runs (101 atoms): 105 to 294 s each on 8 vCPUs (AMD EPYC, Intel Xeon).", "PBEsol points that relax a cluster (first steps chosen on PET-MAD-S v1.6.0, corrected to them), in the DFT code, 2 runs (101 atoms): 238 to 356 s each on 8 vCPUs (Intel Xeon).", "PBEsol points that relax a cluster, in the DFT code (101 atoms): 276 s on 16 vCPUs (Intel Xeon).", "PBEsol points that relax a cluster, in the DFT code (101 atoms): 308 s on 8 vCPUs (Intel Xeon).", "PBEsol points that relax a cluster (first steps chosen on PET-OMat-S v1.0.0, corrected to them), in the DFT code (101 atoms): 351 s on 16 vCPUs (AMD EPYC).", "PBEsol points that relax a cluster, with the search for lower states (first steps chosen on PET-OMat-S v1.0.0, corrected to them), in the DFT code, 2 runs (101 atoms): 880 to 1,066 s each on 32 vCPUs (AMD EPYC 9755).", "PBEsol points that relax a cluster, with the search for lower states (first steps chosen on PET-MAD-S v1.6.0, corrected to them), in the DFT code (101 atoms): 563 s on 32 vCPUs (AMD EPYC).", "PBEsol points that relax a cluster, with the search for lower states, in the DFT code (101 atoms): 793 s on 32 vCPUs (AMD EPYC 9755).", "r²SCAN+rVV10 points that relax a cluster, with the search for lower states (first steps chosen on PET-OMat-S v1.0.0, corrected to them), in the DFT code (101 atoms): 4,183 s on 32 vCPUs (AMD EPYC 9755).", "RPBE points that relax a cluster, with the search for lower states (first steps chosen on PET-OMat-S v1.0.0, corrected to them), in the DFT code (101 atoms): 1,802 s on 32 vCPUs (AMD EPYC 9755).", "PBEsol single points of a cluster lifted off its slab, with the search for lower states, in the DFT code, 2 runs (5 atoms): 109 to 349 s each on 8 vCPUs (AMD EPYC 9755, Intel Xeon).", "r²SCAN+rVV10 points that relax a cluster, with the search for lower states, in the DFT code (101 atoms): 4,256 s on 32 vCPUs (AMD EPYC 9755).", "RPBE points that relax a cluster, with the search for lower states, in the DFT code (101 atoms): 1,527 s on 32 vCPUs (Intel Xeon)."]}